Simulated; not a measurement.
{"formula": "CaSb2F12", "space_group": "P-1", "property": "effective masses", "method": {"name": "r²SCAN+rVV10 without spin–orbit coupling or phonons, as the bare bands' conductivity masses, averaged over each edge's carriers at 300 K", "program": "The DFT code and BoltzTraP2 26.3.1", "known_error": "We have no test on bands as narrow as its holes', whose masses depend strongly on the functional, and whose real carriers often hop as small polarons, while in our tests the electrons' masses of 12 semiconductors were 8% off HSE06's."}, "notes": ["A carrier's mass is the harmonic mean over directions.", "The distance to the next band is the least at one k-point, among the states within 0.1 eV of the edge.", "A density-of-states mass gives the effective density of states at 300 K, and can lie under the conductivity mass where a band isn't parabolic.", "Values are capped at 50 mₑ. A heavier mass is only rough, and the interpolation's noise can make it far too light.", "Coordinates of k are in the reciprocal axes of the conventional cell.", "The remaining notes are on the crystal's structure and ground state.", "The gap of a halide in r²SCAN+rVV10 is typically 25 to 35% too narrow, by our tests."], "caution": "Some of these results are doubtful; see the notes after them.", "values": {"electron_mass_mₑ": 0.88, "electron_masses_by_direction_mₑ": {"at 4° from [111]": 0.86, "at 29° from [110]": 0.89, "at 17° from a": 0.9}, "electron_mass_within_layers_mₑ": 0.89, "electron_density_of_states_mass_mₑ": 0.86, "effective_density_of_conduction_states_at_300_K_per_cm3": 2e+19, "conduction_bottom_at": "Γ", "distance_to_the_next_conduction_band_eV": 0.88, "hole_mass_mₑ": 41, "hole_masses_by_direction_mₑ": {"at 3° from [11−1]": 32, "at 21° from the normal to the bc plane": 43, "at 30° from the normal to the ac plane": "over 50"}, "hole_mass_within_layers_mₑ": 43, "hole_density_of_states_mass_mₑ": 34, "effective_density_of_valence_states_at_300_K_per_cm3": 5e+21, "valence_top_at": "near k = (0.33, −0.25, 0)", "distance_to_the_next_valence_band_eV": 0.0}, "structure": {"cell": {"a": 5.076, "b": 5.645, "c": 8.608, "alpha": 105.23, "beta": 90.65, "gamma": 115.41}, "sites": [["Ca", "1a", 0, 0, 0], ["Sb", "2i", 0.2349, 0.4784, 0.7255], ["F", "2i", 0.1685, 0.741, 0.2862], ["F", "2i", 0.1938, 0.7225, 0.629], ["F", "2i", 0.2155, 0.7169, 0.9308], ["F", "2i", 0.2929, 0.2723, 0.8587], ["F", "2i", 0.2928, 0.2584, 0.5413], ["F", "2i", 0.3472, 0.2907, 0.216]], "relaxed_in": "r²SCAN+rVV10", "starting_structure": "a guess, made by putting other elements into another crystal's structure, and relaxing or resizing it with learned potentials"}, "ground_state": {"method": "r²SCAN+rVV10", "program": "dft", "energy_above_hull_meV_per_atom": 0, "magnetic_order": "none"}, "notes_on_the_results": {"notes": ["Holes, whose edge lies at a point near k = (0.33, −0.25, 0): 32.0 mₑ at 3° from [11−1], 43.3 at 21° from the normal to the bc plane and 56 at 30° from the normal to the ac plane, with a harmonic mean of 41.4. Within the layers the mass runs from 38.6 mₑ at 13° from [110] to 49.4 at 6° from [1−10], with a harmonic mean of 43.4. Their density-of-states mass, with all bands and valleys, is 33.9 mₑ. At the edge's own wavevector, the next band lies 0.04 eV lower. Among the states within 0.1 eV of the edge, that vertical distance falls to zero.", "HSE06 puts the valence top at Γ, so the holes' masses may differ from these.", "A check of the slopes at some points suggests that the interpolation makes the holes about 10% too heavy."]}, "run_times": {"this_property": ["r²SCAN+rVV10 single point with band energies, 5 runs (15 atoms, 48 k-points): from 8 s (bands at 110 k-points) to 21 s (bands at 320 k-points) on 16 vCPUs (AMD EPYC), summing to 63 s.", "r²SCAN+rVV10 single point with band energies (15 atoms, 48 k-points, bands at 1 k-point): 10 s on 4 vCPUs (AMD EPYC).", "BoltzTraP2, band interpolation and Boltzmann transport (15 atoms, 10 bands, 425 irreducible k-points): 10 s on 4 vCPUs (AMD EPYC).", "Together these used 18 vCPU-minutes."]}}